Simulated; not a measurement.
{"material": "Pmc2₁ AlInN₂(100) [wurtzite (11-20)] on Fm-3m Li₂Te(111)", "family": "junctions of semiconductors and insulators", "design": {"substrate": "Li2Te", "film": "AlInN2", "fit": 1}, "method": "One abrupt interface between two stoichiometric slabs in vacuum, at 0 K, with the film strained to the substrate. Indices are on the axes of each space group's standard setting. Each crystal was relaxed beforehand in r²SCAN+rVV10 in VASP. The learned potential PET-MAD ranked its faces and endings, and with D3 chose the arrangement, and but for magnetic metals and some other magnets set the film's thinning and inner displacements and each slab's far face, which DFT holds as they are. r²SCAN+rVV10 in our DFT code (PAW, 480 eV, dipole correction) relaxed up to 6 Å on each side of the interface, and the same atoms of each slab alone, for up to three pairs of endings. The values are those of the pair with the highest work of separation less the cost of its two cuts, which is the potential's less what the bare slabs gain in DFT. Band edges are those of the unstrained bulk crystals in HSE06, plus any spin–orbit shift from r²SCAN in VASP, lined up by the atoms' potentials in each slab's middle, and followed to the interface along any field there.", "check_against_measurements": {"summary": "The valence offsets were compared with published measurements on 103 pairs, whatever face was measured, and the conduction offsets on 40, many of them derived from measured gaps. They were 0.91 and 0.93 eV off (root mean square). Half of the valence offsets were within 0.38 eV, but 19 missed by over 1 eV, and the worst by 3.9 eV. Sorted afterwards, those with a face that is said to be made neutral by a partly filled plane, or with a warning of a field, did no better than predicting no change, and those with a gap of over 6 eV were about 1.2 eV off. The work and the dipole are unchecked. About a fifth of the library was added after this comparison: most of its magnets, ordered alloys and semimetals, every crystal of over 24 atoms, and those with Pr, Nd or a noble gas.", "properties": {"valence offset": {"bar": "missed, with a mean error in a change of 0.92 eV, against a bar of 0.35 and 1.76 for predicting no change", "least_change_taken_as_resolved": "0.95 eV"}, "conduction offset": {"bar": "missed, with a mean error in a change of 0.70 eV, against a bar of 0.35 and 1.42 for predicting no change", "least_change_taken_as_resolved": "0.95 eV"}}}, "known_limit": "Our DFT code often warns that a k-mesh, which is shifted off Γ, lacks the crystal's symmetry. For 107 bulk crystals with that warning, the HSE06 gaps were within 0.1 eV of VASP's. Its effect on the slabs is untested.", "warnings": ["Under this face, AlInN₂'s ordered cell has planes with unlike shares of In and Al, where a random alloy's are alike. So its bare levels and the values belong to this ordering and ending, and needn't be the alloy's.", "AlInN₂ is a small ordered cell, which stands for a crystal whose mixed atoms are usually disordered. Its gap and band edges may differ from a random one's by a few tenths of an eV.", "Nothing tests how far the two crystals would react in time, or whether this interface could be grown. Other faces, endings or oxygen contents can give very different values."], "caution": "Some of these results are doubtful; see the notes after them.", "substrate": {"formula": "Li2Te", "space_group": "Fm-3m", "lattice_lengths_A": [6.484, 6.484, 6.484], "face": "(111)", "cells_in_the_ending": 1, "outer_planes_before_relaxing": "Li, Te at 0.9 Å, Li at 1.9 Å", "on_the_relaxed_bare_face": "each element's outermost atom lies at a depth of 0.0 Å for Li and 0.7 Å for Te", "hse06_gap_eV": 2.92, "r2scan_rvv10_gap_without_spin_orbit_coupling_eV": 2.86, "spin_orbit_coupling_included": true, "bare_ionisation_energy_eV": 4.6, "bare_electron_affinity_eV": 1.68}, "film": {"formula": "AlInN2", "space_group": "Pmc2_1", "lattice_lengths_A": [3.288, 5.762, 5.368], "face": "(100)", "cells_in_the_ending": 1, "outer_planes_before_relaxing": "In₂N₂, Al₂N₂ at 1.6 Å", "on_the_relaxed_bare_face": "each element's outermost atom lies at a depth of 0.0 Å for N, 0.0 Å for In and 1.6 Å for Al", "note": "The lattice lengths are the unstrained crystal's, and the bare levels the strained film's.", "hse06_gap_eV": 2.51, "r2scan_rvv10_gap_without_spin_orbit_coupling_eV": 1.75, "spin_orbit_coupling_included": true, "bare_ionisation_energy_eV": 5.72, "bare_electron_affinity_eV": 3.21}, "fit": "3 cells of AlInN₂(100) on 5 of Li₂Te(111), with [01-1] along [1-21], in 91.0 Å² and 219 atoms; the film is strained by +3.1% and −4.9% in the plane and +1.2% along its normal", "values": {"valence_offset_eV": -0.0, "conduction_offset_eV": -0.41, "work_of_separation_J_per_m2": 1.2, "shortest_distance_across_A": 1.89, "interface_dipole_eV": 1.12, "alignment": "between types I and II, as the two valence edges are nearly level"}, "standard_errors": {}, "definitions": {"valence_offset_eV": "The film's valence edge less the substrate's.", "conduction_offset_eV": "The film's conduction edge less the substrate's.", "work_of_separation_J_per_m2": "The energy to part the interface into two relaxed slabs, with the film still strained.", "shortest_distance_across_A": "The shortest distance between an atom of the substrate and one of the film.", "interface_dipole_eV": "How far joining raises the film's levels against the substrate's, from where a common vacuum level puts them."}, "search": ["the learned potential PET-MAD, with D3's dispersion, relaxed 32 placings of 2 pairs of endings, and has a work of separation of 1.18 J/m² for this one", "Li₂Te ends, before relaxing and in one cell of its face, in Li, Te at 0.9 Å, Li at 1.9 Å", "AlInN₂ ends, before relaxing and in one cell of its face, in In₂N₂, Al₂N₂ at 1.6 Å", "AlInN₂'s indices are on its ordered cell's axes, and its (100) is the (11-20) face of its parent wurtzite"], "other_endings": ["in the same DFT with AlInN₂ ending in Al₂N₂, In₂N₂ at 1.6 Å, which ranks 0.20 J/m² behind: valence offset −1.24 eV, conduction offset −1.64 eV, dipole +0.94 eV and work of separation 1.00 J/m², with a bare ionisation energy of 6.77 eV for AlInN₂ and N–Li nearest across (its joined cell's furthest atom, of Li, moved 2.28 Å; less sure, for a rearranged joined cell)"], "bonding": "shortest distance across 1.89 Å (N–Li, the film's atom first); contacts within 1.17 times their covalent radii and 0.7 Å of both atoms' shortest: N–Li 5.5 per nm² at 1.89–1.92 Å, In–Te 5.5 per nm² at 2.99–3.21 Å", "structure": {"cell_A": [[0.0, 7.941, 0.0], [-11.462, -3.971, 0.0], [0.0, 0.0, 50.4]], "symbols": "Li Te Li Li Te Li Li Te Li Li Te Li Li Te Li Li Te Li Li Te Li Li Te Li Li Te Li Li Te Li Li Te Li Li Te Li Li Te Li Li Te Li Li Te Li Li Te Li Li Te Li Li Te Li Li Te Li Li Te Li Li Te Li Li Te Li Li Te Li Li Te Li Li Te Li Al Al N N In In N N Al Al N N In In N N Al Al N N In In N N Al Al N N In In N N Al Al N N In In N N Al Al N N In In N N Al Al N N In In N N Al Al N N In In N N Al Al N N In In N N Al Al N N In In N N Al Al N N In In N N Al Al N N In In N N Al Al N N In In N N Al Al N N In In N N Al Al N N In In N N Al Al N N In In N N Al Al N N In In N N Al Al N N In In N N", "substrate_atoms": 75, "positions_from_the_learned_potential_A": [[-6.87, 1.33, 6.77], [-9.16, 2.65, 7.43], [-11.45, -3.97, 8.4], [-9.17, 2.65, 10.25], [-11.46, 3.97, 11.18], [-6.88, 1.32, 12.12], [-11.46, 3.97, 13.99], [-6.88, 1.32, 14.93], [-9.17, 2.65, 15.86], [-6.88, 1.32, 17.73], [-9.19, 2.64, 18.66], [-0.03, -0.0, 19.53], [-9.21, 2.68, 21.44], [-9.05, 0.04, 22.32], [-6.52, 1.67, 23.51], [-2.29, 1.33, 6.77], [-4.58, 2.65, 7.43], [-6.87, 3.98, 8.4], [-4.59, 2.65, 10.25], [-6.88, 3.97, 11.18], [-2.29, 1.32, 12.12], [-6.88, 3.97, 13.99], [-2.29, 1.32, 14.93], [-4.58, 2.65, 15.86], [-2.29, 1.32, 17.73], [-4.61, 2.67, 18.71], [-6.97, 3.98, 19.71], [-4.6, 2.87, 21.54], [-4.47, 0.07, 22.37], [-2.54, 1.65, 23.5], [-4.58, 5.3, 6.77], [-6.87, -1.32, 7.43], [-9.16, 0.0, 8.4], [-6.88, -1.32, 10.25], [-9.17, -0.0, 11.18], [-4.58, 5.29, 12.12], [-9.17, -0.0, 13.99], [-4.58, 5.29, 14.93], [-6.88, -1.32, 15.86], [-4.58, 5.29, 17.73], [-6.86, -1.34, 18.7], [-9.12, -0.01, 19.56], [-6.77, -1.34, 21.67], [-7.14, 4.05, 22.55], [-2.63, 6.22, 23.77], [-9.16, -2.64, 6.77], [-11.46, -1.32, 7.43], [-2.29, 3.98, 8.4], [-0.0, 2.65, 10.25], [-2.29, 3.97, 11.18], [-9.17, -2.65, 12.12], [-2.29, 3.97, 13.99], [-9.17, -2.65, 14.93], [-11.46, -1.32, 15.86], [-9.17, -2.65, 17.73], [-11.44, -1.34, 18.63], [-2.26, 3.95, 19.51], [-11.43, -1.29, 21.41], [-0.2, -0.03, 22.34], [-9.75, -2.23, 23.57], [-11.46, 1.33, 6.77], [-2.29, 6.62, 7.43], [-4.58, 0.0, 8.4], [-2.29, 6.62, 10.25], [-4.58, -0.0, 11.18], [-0.0, 5.29, 12.12], [-4.58, -0.0, 13.99], [-11.46, 1.32, 14.93], [-2.29, 6.62, 15.86], [-11.46, 1.32, 17.73], [-2.31, 6.63, 18.57], [-4.61, 0.03, 19.57], [-2.32, 6.61, 21.22], [-2.14, 4.04, 22.22], [-10.72, 1.69, 23.7], [-7.18, -2.36, 43.32], [-6.24, 2.6, 43.33], [-8.33, -1.03, 43.63], [-7.5, 3.84, 43.61], [-4.46, 4.32, 42.01], [-8.87, 3.73, 42.0], [-6.03, 5.84, 41.88], [-10.3, -2.54, 41.89], [-7.0, -2.27, 40.23], [-6.33, 2.42, 40.24], [-8.38, -0.96, 40.28], [-7.57, 3.87, 40.28], [-4.5, 4.32, 38.6], [-8.88, 3.78, 38.6], [-6.06, -2.09, 38.6], [-10.32, -2.51, 38.6], [-7.0, -2.27, 36.94], [-6.35, 2.42, 36.94], [-8.39, -0.98, 36.94], [-7.56, 3.89, 36.94], [-4.5, 4.32, 35.27], [-8.88, 3.78, 35.27], [-6.06, -2.09, 35.27], [-10.32, -2.51, 35.27], [-7.0, -2.27, 33.61], [-6.35, 2.42, 33.61], [-8.39, -0.98, 33.61], [-7.56, 3.89, 33.61], [-4.5, 4.32, 31.95], [-8.88, 3.78, 31.95], [-6.06, -2.09, 31.95], [-10.32, -2.51, 31.95], [-7.0, -2.27, 30.28], [-6.35, 2.42, 30.28], [-8.39, -0.98, 30.28], [-7.56, 3.89, 30.28], [-4.5, 4.31, 28.61], [-8.87, 3.77, 28.6], [-6.05, -2.09, 28.66], [-10.32, -2.52, 28.64], [-6.99, -2.26, 27.0], [-6.33, 2.36, 26.97], [-8.38, -0.96, 26.97], [-7.49, 3.86, 26.97], [-4.62, 4.45, 25.37], [-8.73, 3.72, 25.26], [-6.06, -2.05, 25.43], [-10.14, -2.62, 25.4], [-3.36, 1.61, 43.32], [-2.42, 6.58, 43.33], [-4.51, 2.94, 43.63], [-3.68, -0.13, 43.61], [-0.63, 0.35, 42.01], [-5.05, -0.24, 42.0], [-2.21, 1.87, 41.88], [-6.48, 1.43, 41.89], [-3.18, 1.7, 40.23], [-2.51, 6.39, 40.24], [-4.55, 3.01, 40.28], [-3.75, -0.1, 40.28], [-0.68, 0.35, 38.6], [-5.05, -0.19, 38.6], [-2.24, 1.88, 38.6], [-6.5, 1.46, 38.6], [-3.17, 1.71, 36.94], [-2.52, 6.39, 36.94], [-4.57, 2.99, 36.94], [-3.74, -0.09, 36.94], [-0.68, 0.35, 35.27], [-5.05, -0.19, 35.27], [-2.24, 1.88, 35.27], [-6.5, 1.46, 35.27], [-3.17, 1.71, 33.61], [-2.52, 6.39, 33.61], [-4.57, 2.99, 33.61], [-3.74, -0.09, 33.61], [-0.68, 0.35, 31.95], [-5.05, -0.19, 31.95], [-2.24, 1.88, 31.95], [-6.5, 1.46, 31.95], [-3.17, 1.71, 30.28], [-2.52, 6.39, 30.28], [-4.57, 2.99, 30.28], [-3.74, -0.09, 30.28], [-0.68, 0.36, 28.62], [-5.05, -0.21, 28.61], [-2.25, 1.89, 28.63], [-6.49, 1.45, 28.65], [-3.14, 1.68, 26.95], [-2.52, 6.37, 27.0], [-4.55, 2.97, 26.9], [-3.73, -0.1, 26.93], [-0.54, 0.42, 25.34], [-5.13, -0.2, 25.31], [-2.14, 1.8, 25.37], [-6.54, 1.37, 25.39], [-11.0, 1.61, 43.32], [-10.06, -1.37, 43.33], [-0.69, 6.91, 43.63], [-11.32, -0.13, 43.61], [-8.28, 0.35, 42.01], [-1.23, 3.73, 42.0], [-9.85, 1.87, 41.88], [-2.66, 5.4, 41.89], [-10.82, 1.7, 40.23], [-10.15, -1.55, 40.24], [-0.73, 6.99, 40.28], [-11.39, -0.1, 40.28], [-8.32, 0.35, 38.6], [-1.23, 3.78, 38.6], [-9.88, 1.88, 38.6], [-2.68, 5.43, 38.6], [-10.82, 1.71, 36.94], [-10.17, -1.55, 36.94], [-0.75, 6.96, 36.94], [-11.38, -0.09, 36.94], [-8.32, 0.35, 35.27], [-1.23, 3.78, 35.27], [-9.88, 1.88, 35.27], [-2.68, 5.43, 35.27], [-10.82, 1.71, 33.61], [-10.17, -1.55, 33.61], [-0.75, 6.96, 33.61], [-11.38, -0.09, 33.61], [-8.32, 0.35, 31.95], [-1.23, 3.78, 31.95], [-9.88, 1.88, 31.95], [-2.68, 5.43, 31.95], [-10.82, 1.71, 30.28], [-10.17, -1.55, 30.28], [-0.75, 6.96, 30.28], [-11.38, -0.09, 30.28], [-8.32, 0.37, 28.63], [-1.22, 3.77, 28.6], [-9.89, 1.89, 28.63], [-2.68, 5.41, 28.65], [-10.8, 1.71, 26.96], [-10.12, -1.6, 26.97], [-0.75, 6.96, 26.93], [-11.35, -0.11, 26.89], [-8.4, 0.37, 25.32], [-1.36, 3.75, 25.34], [-9.84, 1.92, 25.38], [-2.71, 5.35, 25.45]], "relaxed_positions_A": [[-6.87, 1.33, 6.77], [-9.16, 2.65, 7.43], [-11.45, -3.97, 8.4], [-9.17, 2.65, 10.25], [-11.46, 3.97, 11.18], [-6.88, 1.32, 12.12], [-11.46, 3.97, 13.99], [-6.88, 1.32, 14.93], [-9.17, 2.65, 15.86], [-6.88, 1.32, 17.73], [-9.19, 2.64, 18.67], [-0.03, -0.01, 19.53], [-9.2, 2.68, 21.45], [-9.02, 0.02, 22.36], [-6.53, 1.63, 23.51], [-2.29, 1.33, 6.77], [-4.58, 2.65, 7.43], [-6.87, 3.98, 8.4], [-4.59, 2.65, 10.25], [-6.88, 3.97, 11.18], [-2.29, 1.32, 12.12], [-6.88, 3.97, 13.99], [-2.29, 1.32, 14.93], [-4.58, 2.65, 15.86], [-2.29, 1.32, 17.73], [-4.61, 2.67, 18.72], [-6.96, 3.98, 19.71], [-4.59, 2.86, 21.57], [-4.46, 0.06, 22.41], [-2.52, 1.64, 23.51], [-4.58, 5.3, 6.77], [-6.87, -1.32, 7.43], [-9.16, 0.0, 8.4], [-6.88, -1.32, 10.25], [-9.17, 0.0, 11.18], [-4.58, 5.29, 12.12], [-9.17, 0.0, 13.99], [-4.58, 5.29, 14.93], [-6.88, -1.32, 15.86], [-4.58, 5.29, 17.73], [-6.85, -1.34, 18.71], [-9.11, -0.01, 19.56], [-6.75, -1.36, 21.68], [-7.12, 4.04, 22.6], [-2.63, 6.23, 23.79], [-9.16, -2.64, 6.77], [-11.46, -1.32, 7.43], [-2.29, 3.98, 8.4], [-0.0, 2.65, 10.25], [-2.29, 3.97, 11.18], [-9.17, -2.65, 12.12], [-2.29, 3.97, 13.99], [-9.17, -2.65, 14.93], [-11.46, -1.32, 15.86], [-9.17, -2.65, 17.73], [-11.43, -1.33, 18.64], [-2.26, 3.95, 19.51], [-11.42, -1.28, 21.41], [-0.2, -0.04, 22.37], [-9.76, -2.25, 23.58], [-11.46, 1.33, 6.77], [-2.29, 6.62, 7.43], [-4.58, 0.0, 8.4], [-2.29, 6.62, 10.25], [-4.58, 0.0, 11.18], [0.0, 5.29, 12.12], [-4.58, 0.0, 13.99], [-11.46, 1.32, 14.93], [-2.29, 6.62, 15.86], [-11.46, 1.32, 17.73], [-2.31, 6.62, 18.58], [-4.6, 0.03, 19.57], [-2.31, 6.61, 21.22], [-2.13, 4.04, 22.25], [-10.71, 1.68, 23.71], [-7.18, -2.36, 43.34], [-6.24, 2.61, 43.35], [-8.33, -1.03, 43.65], [-7.5, 3.84, 43.63], [-4.46, 4.32, 42.03], [-8.87, 3.73, 42.02], [-6.03, 5.84, 41.9], [-10.3, -2.54, 41.91], [-7.0, -2.27, 40.25], [-6.33, 2.42, 40.26], [-8.38, -0.95, 40.3], [-7.57, 3.87, 40.3], [-4.5, 4.32, 38.62], [-8.88, 3.78, 38.62], [-6.06, -2.09, 38.62], [-10.33, -2.51, 38.62], [-7.0, -2.26, 36.96], [-6.35, 2.42, 36.96], [-8.4, -0.98, 36.96], [-7.57, 3.89, 36.96], [-4.5, 4.32, 35.29], [-8.88, 3.78, 35.29], [-6.06, -2.09, 35.29], [-10.33, -2.51, 35.29], [-7.0, -2.26, 33.63], [-6.35, 2.42, 33.63], [-8.4, -0.98, 33.63], [-7.57, 3.89, 33.63], [-4.5, 4.32, 31.97], [-8.88, 3.78, 31.97], [-6.06, -2.09, 31.97], [-10.33, -2.51, 31.97], [-7.0, -2.26, 30.3], [-6.35, 2.42, 30.3], [-8.4, -0.98, 30.3], [-7.57, 3.89, 30.3], [-4.51, 4.31, 28.62], [-8.87, 3.77, 28.62], [-6.06, -2.09, 28.68], [-10.33, -2.52, 28.66], [-6.99, -2.25, 27.02], [-6.33, 2.36, 26.98], [-8.38, -0.96, 26.98], [-7.49, 3.87, 26.98], [-4.63, 4.45, 25.38], [-8.72, 3.72, 25.26], [-6.06, -2.04, 25.45], [-10.14, -2.61, 25.41], [-3.36, 1.61, 43.34], [-2.42, 6.58, 43.35], [-4.51, 2.94, 43.65], [-3.68, -0.13, 43.63], [-0.64, 0.35, 42.03], [-5.05, -0.24, 42.02], [-2.21, 1.87, 41.9], [-6.48, 1.43, 41.91], [-3.18, 1.7, 40.25], [-2.51, 6.39, 40.26], [-4.56, 3.02, 40.3], [-3.75, -0.1, 40.3], [-0.68, 0.35, 38.62], [-5.06, -0.19, 38.62], [-2.24, 1.88, 38.62], [-6.5, 1.46, 38.62], [-3.18, 1.71, 36.96], [-2.53, 6.39, 36.96], [-4.57, 2.99, 36.96], [-3.74, -0.08, 36.96], [-0.68, 0.35, 35.29], [-5.06, -0.19, 35.29], [-2.24, 1.88, 35.29], [-6.5, 1.46, 35.29], [-3.18, 1.71, 33.63], [-2.53, 6.39, 33.63], [-4.57, 2.99, 33.63], [-3.74, -0.08, 33.63], [-0.68, 0.35, 31.97], [-5.06, -0.19, 31.97], [-2.24, 1.88, 31.97], [-6.5, 1.46, 31.97], [-3.18, 1.71, 30.3], [-2.53, 6.39, 30.3], [-4.57, 2.99, 30.3], [-3.74, -0.08, 30.3], [-0.69, 0.35, 28.63], [-5.05, -0.2, 28.62], [-2.25, 1.89, 28.65], [-6.49, 1.45, 28.67], [-3.15, 1.68, 26.96], [-2.53, 6.38, 27.01], [-4.55, 2.97, 26.91], [-3.73, -0.1, 26.94], [-0.54, 0.42, 25.35], [-5.13, -0.19, 25.31], [-2.14, 1.81, 25.39], [-6.55, 1.38, 25.41], [-11.0, 1.61, 43.34], [-10.06, -1.36, 43.35], [-0.69, 6.91, 43.65], [-11.32, -0.13, 43.63], [-8.28, 0.35, 42.03], [-1.23, 3.73, 42.02], [-9.85, 1.87, 41.9], [-2.66, 5.4, 41.91], [-10.82, 1.7, 40.25], [-10.15, -1.55, 40.26], [-0.74, 6.99, 40.3], [-11.39, -0.1, 40.3], [-8.32, 0.35, 38.62], [-1.24, 3.78, 38.62], [-9.88, 1.88, 38.62], [-2.68, 5.43, 38.62], [-10.82, 1.71, 36.96], [-10.17, -1.55, 36.96], [-0.75, 6.96, 36.96], [-11.39, -0.08, 36.96], [-8.32, 0.35, 35.29], [-1.24, 3.78, 35.29], [-9.88, 1.88, 35.29], [-2.68, 5.43, 35.29], [-10.82, 1.71, 33.63], [-10.17, -1.55, 33.63], [-0.75, 6.96, 33.63], [-11.39, -0.08, 33.63], [-8.32, 0.35, 31.97], [-1.24, 3.78, 31.97], [-9.88, 1.88, 31.97], [-2.68, 5.43, 31.97], [-10.82, 1.71, 30.3], [-10.17, -1.55, 30.3], [-0.75, 6.96, 30.3], [-11.39, -0.08, 30.3], [-8.33, 0.37, 28.65], [-1.22, 3.78, 28.61], [-9.9, 1.89, 28.65], [-2.68, 5.42, 28.67], [-10.8, 1.72, 26.97], [-10.12, -1.6, 26.98], [-0.75, 6.96, 26.94], [-11.35, -0.11, 26.9], [-8.4, 0.36, 25.32], [-1.37, 3.75, 25.35], [-9.84, 1.93, 25.4], [-2.72, 5.35, 25.46]], "largest_force_eV_per_A": 0.041}, "notes_on_the_results": {"warnings": ["The joined cell has rearranged, moving an atom of Li in Li₂Te by 2.2 Å, and another search could end elsewhere."]}, "run_times": ["structure search with the learned potential PET-MAD and D3 (219 atoms): 415 s on 16 vCPUs (AMD EPYC).", "r²SCAN+rVV10 potentials and edges of a bulk crystal in our DFT code, 2 runs (3 to 8 atoms): 5 s each on 16 vCPUs (AMD EPYC).", "HSE06 band edges of a bulk crystal in our DFT code, 2 runs (3 to 8 atoms): 6 to 9 s each on 16 vCPUs (AMD EPYC, Intel Xeon).", "r²SCAN+rVV10 relaxation of a slab in our DFT code, 5 runs (75 to 219 atoms): 30 to 707 s each on 16 vCPUs (Intel Xeon).", "r²SCAN+rVV10 single point of a slab in our DFT code, 5 runs (75 to 219 atoms): 51 to 315 s each on 16 vCPUs (Intel Xeon)."]}